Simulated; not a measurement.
{"series": "CaSi (CrB type) with any excess held in solution", "what_changes": "the composition", "about": "These values are gathered from the members' own records, and the series may have further members that aren't given here. A pair of members is compared in the methods that have both. The methods disagree on it if two put it in opposite orders, each by more than any stated margin, and it's otherwise too close to tell if one is within that margin. Signs are counted likewise. A percentage is null where the mean size is within the margin. Agreement between methods doesn't show that they're right.", "quantities": [{"quantity": "the activation energy for carrying Ca through the bulk, in the direction where it's least, in eV", "methods_and_checks": ["Plane-wave DFT, on the structures of each member's meta-GGA, which began from a learned potential's search. PBEsol and RPBE are single points. An activation energy is the slope of the net transport's Arrhenius plot at 300 °C, with dilute defects in equilibrium, and includes their formation. In a compound a tracer's can be lower. This method missed its lab check. The main method differed from the measured values of 12 energies of vacancies' formation and migration by 12% on average; 5 elements' activation energies of self-diffusion by 3% on average; 5 elements' diffusion coefficients at high temperatures by a factor of 6.9 on average (all too low); 7 tracers' activation energies in compounds by 27% on average (5 too high); and 4 tracers' diffusion coefficients in compounds by a factor of 110 on average (all too low). Those are in Al, Co, Cu, Mo, MoSi2, Ni2Si, Ni3Al, NiAl, TiAl and W, and we found no firm value for Ru, Rh or Ir. Only the compounds' tracers were outside our limits. Compounds were taken as exactly stoichiometric, though a slight excess of one element can move their energies by more than these misses."], "members": [{"member": "0.2 at.% more Si", "note": "For the Si antisite with a vacancy: The potential's search left paths untried or unsettled that might be lower. The search found other magnetic states, lower by up to 0.08 eV in r²SCAN. Their energies are used, but their structures weren't relaxed again. r²SCAN tends to overstate metals' magnetism. Among the single defects, which set the chemical potentials: The search found other magnetic states, lower by up to 0.09 eV in r²SCAN. Their energies are used, but their structures weren't relaxed again. r²SCAN tends to overstate metals' magnetism.", "r²SCAN": 0.85, "PBEsol": 1.17, "RPBE": 0.8}, {"member": "stoichiometric", "note": "For the Si vacancy: The potential's search left paths untried or unsettled that might be lower along a and along b. For the Si interstitial: The potential's search left paths untried or unsettled that might be lower. Among the single defects, which set the chemical potentials: The search found other magnetic states, lower by up to 0.09 eV in r²SCAN. Their energies are used, but their structures weren't relaxed again. r²SCAN tends to overstate metals' magnetism.", "r²SCAN": 2.66, "PBEsol": 2.77, "RPBE": 2.37}, {"member": "0.2 at.% more Ca", "note": "For the Si vacancy: The potential's search left paths untried or unsettled that might be lower along a and along b. For the Ca antisite with a vacancy: The potential's search left paths untried or unsettled that might be lower along a and along b. The search found other magnetic states, lower by up to 0.21 eV in r²SCAN. Their energies are used, but their structures weren't relaxed again. r²SCAN tends to overstate metals' magnetism. For the Ca interstitial: The potential's search left paths untried or unsettled that might be lower. Among the single defects, which set the chemical potentials: The search found other magnetic states, lower by up to 0.09 eV in r²SCAN. Their energies are used, but their structures weren't relaxed again. r²SCAN tends to overstate metals' magnetism.", "r²SCAN": 1.46, "PBEsol": 1.68, "RPBE": 1.29}], "agreement": {"margin": 0.05, "all methods": {"on_each_member's_sign": {"agree": 3, "disagree": 0}, "on_each_pair's_order": {"agree": 3, "disagree": 0}}, "PBEsol against r²SCAN": {"on_each_member's_sign": {"agree": 3, "disagree": 0}, "on_each_pair's_order": {"agree": 3, "disagree": 0}, "mean_difference": 0.217, "mean_absolute_difference_as_percent_of_the_mean_size": 13.1, "mean_absolute_difference_in_changes_between_members_as_percent_of_their_mean_size": 11.6}, "RPBE against r²SCAN": {"on_each_member's_sign": {"agree": 3, "disagree": 0}, "on_each_pair's_order": {"agree": 3, "disagree": 0}, "mean_difference": -0.17, "mean_absolute_difference_as_percent_of_the_mean_size": 10.3, "mean_absolute_difference_in_changes_between_members_as_percent_of_their_mean_size": 13.3}}}, {"quantity": "the activation energy for carrying Si through the bulk, in the direction where it's least, in eV", "methods_and_checks": ["Plane-wave DFT, on the structures of each member's meta-GGA, which began from a learned potential's search. PBEsol and RPBE are single points. An activation energy is the slope of the net transport's Arrhenius plot at 300 °C, with dilute defects in equilibrium, and includes their formation. In a compound a tracer's can be lower. This method missed its lab check. The main method differed from the measured values of 12 energies of vacancies' formation and migration by 12% on average; 5 elements' activation energies of self-diffusion by 3% on average; 5 elements' diffusion coefficients at high temperatures by a factor of 6.9 on average (all too low); 7 tracers' activation energies in compounds by 27% on average (5 too high); and 4 tracers' diffusion coefficients in compounds by a factor of 110 on average (all too low). Those are in Al, Co, Cu, Mo, MoSi2, Ni2Si, Ni3Al, NiAl, TiAl and W, and we found no firm value for Ru, Rh or Ir. Only the compounds' tracers were outside our limits. Compounds were taken as exactly stoichiometric, though a slight excess of one element can move their energies by more than these misses."], "members": [{"member": "0.2 at.% more Si", "note": "For the Si antisite with a vacancy: The potential's search left paths untried or unsettled that might be lower. The search found other magnetic states, lower by up to 0.08 eV in r²SCAN. Their energies are used, but their structures weren't relaxed again. r²SCAN tends to overstate metals' magnetism. Among the single defects, which set the chemical potentials: The search found other magnetic states, lower by up to 0.09 eV in r²SCAN. Their energies are used, but their structures weren't relaxed again. r²SCAN tends to overstate metals' magnetism.", "r²SCAN": 0.85, "PBEsol": 1.47, "RPBE": 0.81}, {"member": "stoichiometric", "note": "For the Si vacancy: The potential's search left paths untried or unsettled that might be lower along a and along b. For the Si interstitial: The potential's search left paths untried or unsettled that might be lower. Among the single defects, which set the chemical potentials: The search found other magnetic states, lower by up to 0.09 eV in r²SCAN. Their energies are used, but their structures weren't relaxed again. r²SCAN tends to overstate metals' magnetism.", "r²SCAN": 2.09, "PBEsol": 2.13, "RPBE": 1.83}, {"member": "0.2 at.% more Ca", "note": "For the Si vacancy: The potential's search left paths untried or unsettled that might be lower along a and along b. For the Ca antisite with a vacancy: The potential's search left paths untried or unsettled that might be lower along a and along b. The search found other magnetic states, lower by up to 0.21 eV in r²SCAN. Their energies are used, but their structures weren't relaxed again. r²SCAN tends to overstate metals' magnetism. For the Ca interstitial: The potential's search left paths untried or unsettled that might be lower. Among the single defects, which set the chemical potentials: The search found other magnetic states, lower by up to 0.09 eV in r²SCAN. Their energies are used, but their structures weren't relaxed again. r²SCAN tends to overstate metals' magnetism.", "r²SCAN": 0.74, "PBEsol": 0.81, "RPBE": 0.6}], "agreement": {"margin": 0.05, "all methods": {"on_each_member's_sign": {"agree": 3, "disagree": 0}, "on_each_pair's_order": {"agree": 3, "disagree": 0}}, "PBEsol against r²SCAN": {"on_each_member's_sign": {"agree": 3, "disagree": 0}, "on_each_pair's_order": {"agree": 3, "disagree": 0}, "mean_difference": 0.243, "mean_absolute_difference_as_percent_of_the_mean_size": 19.8, "mean_absolute_difference_in_changes_between_members_as_percent_of_their_mean_size": 43.0}, "RPBE against r²SCAN": {"on_each_member's_sign": {"agree": 3, "disagree": 0}, "on_each_pair's_order": {"agree": 3, "disagree": 0}, "mean_difference": -0.147, "mean_absolute_difference_as_percent_of_the_mean_size": 12.0, "mean_absolute_difference_in_changes_between_members_as_percent_of_their_mean_size": 16.3}}}, {"quantity": "the activation energy for carrying whole formula units through the bulk, in the direction where it's least, in eV", "methods_and_checks": ["Plane-wave DFT, on the structures of each member's meta-GGA, which began from a learned potential's search. PBEsol and RPBE are single points. An activation energy is the slope of the net transport's Arrhenius plot at 300 °C, with dilute defects in equilibrium, and includes their formation. In a compound a tracer's can be lower. This method missed its lab check. The main method differed from the measured values of 12 energies of vacancies' formation and migration by 12% on average; 5 elements' activation energies of self-diffusion by 3% on average; 5 elements' diffusion coefficients at high temperatures by a factor of 6.9 on average (all too low); 7 tracers' activation energies in compounds by 27% on average (5 too high); and 4 tracers' diffusion coefficients in compounds by a factor of 110 on average (all too low). Those are in Al, Co, Cu, Mo, MoSi2, Ni2Si, Ni3Al, NiAl, TiAl and W, and we found no firm value for Ru, Rh or Ir. Only the compounds' tracers were outside our limits. Compounds were taken as exactly stoichiometric, though a slight excess of one element can move their energies by more than these misses."], "members": [{"member": "0.2 at.% more Si", "note": "For the Si antisite with a vacancy: The potential's search left paths untried or unsettled that might be lower. The search found other magnetic states, lower by up to 0.08 eV in r²SCAN. Their energies are used, but their structures weren't relaxed again. r²SCAN tends to overstate metals' magnetism. Among the single defects, which set the chemical potentials: The search found other magnetic states, lower by up to 0.09 eV in r²SCAN. Their energies are used, but their structures weren't relaxed again. r²SCAN tends to overstate metals' magnetism.", "r²SCAN": 1.5, "PBEsol": 1.27, "RPBE": 1.37}, {"member": "stoichiometric", "note": "For the Si vacancy: The potential's search left paths untried or unsettled that might be lower along a and along b. For the Si interstitial: The potential's search left paths untried or unsettled that might be lower. Among the single defects, which set the chemical potentials: The search found other magnetic states, lower by up to 0.09 eV in r²SCAN. Their energies are used, but their structures weren't relaxed again. r²SCAN tends to overstate metals' magnetism.", "r²SCAN": 2.67, "PBEsol": 2.77, "RPBE": 2.37}, {"member": "0.2 at.% more Ca", "note": "For the Si vacancy: The potential's search left paths untried or unsettled that might be lower along a and along b. For the Ca antisite with a vacancy: The potential's search left paths untried or unsettled that might be lower along a and along b. The search found other magnetic states, lower by up to 0.21 eV in r²SCAN. Their energies are used, but their structures weren't relaxed again. r²SCAN tends to overstate metals' magnetism. For the Ca interstitial: The potential's search left paths untried or unsettled that might be lower. Among the single defects, which set the chemical potentials: The search found other magnetic states, lower by up to 0.09 eV in r²SCAN. Their energies are used, but their structures weren't relaxed again. r²SCAN tends to overstate metals' magnetism.", "r²SCAN": 1.46, "PBEsol": 1.68, "RPBE": 1.29}], "agreement": {"margin": 0.05, "all methods": {"on_each_member's_sign": {"agree": 3, "disagree": 0}, "on_each_pair's_order": {"agree": 2, "disagree": 1}}, "PBEsol against r²SCAN": {"on_each_member's_sign": {"agree": 3, "disagree": 0}, "on_each_pair's_order": {"agree": 2, "disagree": 0, "too_close_to_tell": 1}, "mean_difference": 0.03, "mean_absolute_difference_as_percent_of_the_mean_size": 9.8, "mean_absolute_difference_in_changes_between_members_as_percent_of_their_mean_size": 37.2}, "RPBE against r²SCAN": {"on_each_member's_sign": {"agree": 3, "disagree": 0}, "on_each_pair's_order": {"agree": 2, "disagree": 0, "too_close_to_tell": 1}, "mean_difference": -0.2, "mean_absolute_difference_as_percent_of_the_mean_size": 10.7, "mean_absolute_difference_in_changes_between_members_as_percent_of_their_mean_size": 14.0}}}]}